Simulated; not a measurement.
{"formula": "ZrNb6Sn6", "space_group": "P6/mmm", "property": "orbital make-up of the electronic states", "method": {"name": "r²SCAN, with Löwdin's projections of the states", "program": "our DFT code", "known_error": "In our tests on 61 crystals, our DFT code and VASP agreed within 0.05 eV on a centre and 1 point on a share nine times in ten, but another choice of orbitals often changes a share by 10 to 60% of itself, and typically moves a centre by 0.1 eV, or by 0.3 for an early metal's d and 0.7 for a metal's p."}, "notes": ["Our DFT code projects the states on free atoms' orbitals, made orthogonal by Löwdin's method, and our own script averages over energy, so counts and shares are approximate.", "A shell's centre is the mean energy of the middle 80% of its filled states, over all its element's atoms, and its marks are the means around their 10% and 90% points. Its count includes its share of the bonds, so a formally empty shell has one too.", "Energies are from the Fermi level, and states are counted down to −17 eV. A shell may have gaps between its marks, so its centre is a mean and needn't be a level. Weight in a distant band can pull a mark far out, and the centre too.", "Densities of states are of both spins, and are converged to about 5%, except beside narrow peaks and in dips. Those at the Fermi level are averaged over about 0.1 eV, so beside a steep edge they take in its tail.", "The rest of the states lies in shells that aren't named, such as most elements' outer s, or in no orbital, as between the atoms. Most metals' empty p shells aren't projected on, so their neighbours' counts and shares take in part of that weight.", "These states are calculated without spin–orbit coupling, which would split Sn 5p."], "values": {"filled_shells": {"Zr 4d": {"electrons_per_atom": 3.0, "centre_eV": -1.9, "lower_mark_eV": -5.4, "upper_mark_eV": -0.6}, "Nb 4d": {"electrons_per_atom": 4.3, "centre_eV": -2.34, "lower_mark_eV": -5.3, "upper_mark_eV": -0.8}, "Sn 5s": {"electrons_per_atom": 1.3, "centre_eV": -7.96, "lower_mark_eV": -9.6, "upper_mark_eV": -4.3}, "Sn 5p": {"electrons_per_atom": 2.7, "centre_eV": -3.07, "lower_mark_eV": -5.9, "upper_mark_eV": -1.2}}, "states_at_the_fermi_level_per_eV_per_atom": 0.39, "mean_states_per_eV_per_atom_in_ranges_from_the_fermi_level": {"−1.5 to 0 eV": 0.61, "−0.3 to 0 eV": 0.25, "0 to 0.3 eV": 0.54, "0 to 1.5 eV": 0.7}, "shares_at_the_fermi_level_percent": {"Nb 4d": 76, "Zr 4d": 10, "Sn 5p": 8, "Sn 5s": 1, "the rest": 5}, "states_at_the_fermi_level_per_eV_per_atom_of_its_element": {"Zr 4d": 0.5, "Nb 4d": 0.64, "Sn 5s": 0.008, "Sn 5p": 0.07}}, "structure": {"cell": {"a": 5.735, "c": 9.599}, "sites": [["Zr", "1a", 0, 0, 0], ["Nb", "6i", 0.5, 0, 0.2483], ["Sn", "2c", "1/3", "2/3", 0], ["Sn", "2d", "1/3", "2/3", 0.5], ["Sn", "2e", 0, 0, 0.3177]], "relaxed_in": "r²SCAN", "starting_structure": "a guess, made by putting other elements into another crystal's structure, and relaxing or resizing it with learned potentials"}, "ground_state": {"method": "r²SCAN", "program": "our DFT code", "energy_above_hull_meV_per_atom": 0, "magnetic_order": "none"}, "notes_on_the_results": {"notes": ["Within 1.5 eV of the Fermi level the density of states, per eV and atom and averaged over about 0.1 eV, is highest (1.22) at −1.40 eV. Within 1.5 eV of the Fermi level it is lowest (0.20) at −0.30 eV."]}, "run_times": {"this_property": ["Our DFT code, r²SCAN single point with density of states (13 atoms, 196 k-points, 1,183-point k-mesh for the density of states): 16 s on 16 vCPUs (AMD EPYC)."]}}